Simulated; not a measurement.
{"series": "Adsorption of CFx on bare C54-TiSi₂(001)", "what_changes": "the number of F", "about": "These values are gathered from the members' own records, and the series may have further members that aren't given here. A pair of members is compared in the methods that have both. The methods disagree on it if two put it in opposite orders, each by more than any stated margin, and it's otherwise too close to tell if one is within that margin. Signs are counted likewise. A percentage is null where the mean size is within the margin. Agreement between methods doesn't show that they're right.", "quantities": [{"quantity": "adsorption energy, in eV", "methods_and_checks": ["Plane-wave PAW DFT, with one adsorbate in a periodic slab's cell. A learned potential proposed the poses, r²SCAN+rVV10 relaxed the best, and the other functionals took its lowest structure, which they relaxed again on metals and left as it was elsewhere, so another form may be lower in them. Each value is for the lowest structure found in which the adsorbate stays whole, counted from the clean slab and the free adsorbate, and is negative for binding. A member that reacted in every start, or in effect in its lowest structure, is missing. Reactions weren't searched for and no barrier was calculated, so a member with no remark on a lower product may be only metastable too. Members can also differ in their cell, as each one's coverage shows, and unlike surfaces in their slab's thickness and in how fully they're ended."], "members": [{"member": "CF", "note": "0.6 per nm²; C bonded to the surface's Si at 1.86 Å; counted from a metastable form of the clean slab; the search also met a lower product of a reaction, at -7.78 eV in r²SCAN+rVV10; its class is unchecked against measurements; its own record has a doubt", "r²SCAN+rVV10": -5.25, "rev-vdW-DF2": -5.15, "optB88-vdW": -5.12, "RPBE": -4.62}, {"member": "CF2", "note": "0.6 per nm²; C bonded to the surface's Si at 1.92 Å; counted from a metastable form of the clean slab; the search also met a lower product of a reaction, at -5.50 eV in r²SCAN+rVV10; its class is unchecked against measurements; its own record has a doubt", "r²SCAN+rVV10": -2.81}, {"member": "CF3", "note": "0.6 per nm²; F bonded to the surface's Ti at 2.24 Å; counted from a metastable form of the clean slab; its class is unchecked against measurements", "r²SCAN+rVV10": -2.72, "rev-vdW-DF2": -2.69, "optB88-vdW": -2.77}, {"member": "CF4", "note": "0.6 per nm²; F bonded to the surface's Ti at 2.42 Å; counted from a metastable form of the clean slab; its class is unchecked against measurements", "r²SCAN+rVV10": -0.31, "rev-vdW-DF2": -0.23, "optB88-vdW": -0.3}], "agreement": {"margin": 0.05, "all methods": {"on_each_member's_sign": {"agree": 3, "disagree": 0}, "on_each_pair's_order": {"agree": 3, "disagree": 0}}, "rev-vdW-DF2 against r²SCAN+rVV10": {"on_each_member's_sign": {"agree": 3, "disagree": 0}, "on_each_pair's_order": {"agree": 3, "disagree": 0}, "mean_difference": 0.07, "mean_absolute_difference_as_percent_of_the_mean_size": 2.5, "mean_absolute_difference_in_changes_between_members_as_percent_of_their_mean_size": 1.4}, "optB88-vdW against r²SCAN+rVV10": {"on_each_member's_sign": {"agree": 3, "disagree": 0}, "on_each_pair's_order": {"agree": 3, "disagree": 0}, "mean_difference": 0.03, "mean_absolute_difference_as_percent_of_the_mean_size": 2.3, "mean_absolute_difference_in_changes_between_members_as_percent_of_their_mean_size": 3.6}}}]}